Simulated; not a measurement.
{"series": "Wet etching by HF₂⁻, with 3 further water molecules: Si–OSi(OH)₃, with OH or F on the centre", "what_changes": "the number of F groups on the centre", "about": "These values are gathered from the members' own records, and the series may have further members that aren't given here. A pair of members is compared in the methods that have both. The methods disagree on it if two put it in opposite orders, each by more than any stated margin, and it's otherwise too close to tell if one is within that margin. Signs are counted likewise. A percentage is null where the mean size is within the margin. Agreement between methods doesn't show that they're right.", "quantities": [{"quantity": "the free-energy barrier at 25 °C, in kJ/mol, as the largest rise from the separate reactants, their complex or an intermediate", "methods_and_checks": ["Each cluster is a free molecule, whose name gives the bond that breaks after a dash, or as atoms 1 and 2 of its SMILES, and one step's rate isn't a film's etch rate. The functionals' values are def2-TZVPD single points by PySCF 2.15.1, in SMD water unless another continuum is named, on B3LYP-D4's structures, which a learned potential proposed, and with B3LYP-D4's vibrations. Any CCSD(T) is Psi4 1.11's DLPNO, with MP2's correction to the basis limit and ωB97M-V's solvation. The separate reactants are the cluster alone, and the etchant with its waters, each at 1 mol/L but for water, which is pure. Every method's barrier is along the path whose top is the lowest found by ωB97M-V, though it may start from a minimum beside that path, and every method's highest free energy is on that same path, which needn't be the lowest by the other methods. These calculations missed their check against measurements. ωB97M-V's barriers are 13 kJ/mol (17%) off on average for molecules in water, and order 49 of 53 clearly different pairs rightly, but its differences are about as far off as the measured ones are large. Against films' etch rates it's 27 kJ/mol (30%) off for Si, Ge and their compounds, and 44 (54%) too low for metals' oxides. It orders only 24 of 35 clear pairs of films rightly, and wrongly makes nitride faster than silica in dilute HF, and Ge slower than Si in H₂O₂."], "members": [{"member": "Si(OH)₃–OSi(OH)₃", "note": "Associative.", "ωB97M-V": 48.5, "PBE0-D3(BJ)": 51.3, "r²SCAN-D4": 45.5, "LC-ωPBE-D3(BJ)": 54.6, "CCSD(T)": 60.5, "ωB97M-V in C-PCM": 49.4}, {"member": "Si(OH)₂F–OSi(OH)₃", "note": "Associative.", "ωB97M-V": 41.5, "PBE0-D3(BJ)": 49.7, "r²SCAN-D4": 45.7, "LC-ωPBE-D3(BJ)": 52.4, "CCSD(T)": 50.0, "ωB97M-V in C-PCM": 39.6}, {"member": "Si(OH)F₂–OSi(OH)₃", "note": "Associative.", "ωB97M-V": 45.5, "PBE0-D3(BJ)": 51.4, "r²SCAN-D4": 46.0, "LC-ωPBE-D3(BJ)": 48.8, "ωB97M-V in C-PCM": 44.9}, {"member": "SiF₃–OSi(OH)₃", "note": "Associative. Its record lists a doubt.", "ωB97M-V": 23.6, "PBE0-D3(BJ)": 33.5, "r²SCAN-D4": 28.2, "LC-ωPBE-D3(BJ)": 30.2, "CCSD(T)": 27.4, "ωB97M-V in C-PCM": 24.0}], "agreement": {"margin": 4.0, "all methods": {"on_each_member's_sign": {"agree": 4, "disagree": 0}, "on_each_pair's_order": {"agree": 3, "disagree": 0, "too_close_to_tell": 3}}, "PBE0-D3(BJ) against ωB97M-V": {"on_each_member's_sign": {"agree": 4, "disagree": 0}, "on_each_pair's_order": {"agree": 3, "disagree": 0, "too_close_to_tell": 3}, "mean_difference": 6.7, "mean_absolute_difference_as_percent_of_the_mean_size": 16.8, "mean_absolute_difference_in_changes_between_members_as_percent_of_their_mean_size": 30.0}, "r²SCAN-D4 against ωB97M-V": {"on_each_member's_sign": {"agree": 4, "disagree": 0}, "on_each_pair's_order": {"agree": 3, "disagree": 0, "too_close_to_tell": 3}, "mean_difference": 1.58, "mean_absolute_difference_as_percent_of_the_mean_size": 7.7, "mean_absolute_difference_in_changes_between_members_as_percent_of_their_mean_size": 33.7}, "LC-ωPBE-D3(BJ) against ωB97M-V": {"on_each_member's_sign": {"agree": 4, "disagree": 0}, "on_each_pair's_order": {"agree": 3, "disagree": 0, "too_close_to_tell": 3}, "mean_difference": 6.72, "mean_absolute_difference_as_percent_of_the_mean_size": 16.9, "mean_absolute_difference_in_changes_between_members_as_percent_of_their_mean_size": 29.6}, "ωB97M-V in C-PCM against ωB97M-V": {"on_each_member's_sign": {"agree": 4, "disagree": 0}, "on_each_pair's_order": {"agree": 4, "disagree": 0, "too_close_to_tell": 2}, "mean_difference": -0.3, "mean_absolute_difference_as_percent_of_the_mean_size": 2.4, "mean_absolute_difference_in_changes_between_members_as_percent_of_their_mean_size": 11.9}, "CCSD(T) against ωB97M-V": {"on_each_member's_sign": {"agree": 3, "disagree": 0}, "on_each_pair's_order": {"agree": 3, "disagree": 0}, "mean_difference": 8.1, "mean_absolute_difference_as_percent_of_the_mean_size": 21.4, "mean_absolute_difference_in_changes_between_members_as_percent_of_their_mean_size": 32.9}}}, {"quantity": "the path's highest free energy above the separate reactants at 25 °C, in kJ/mol", "methods_and_checks": ["Each cluster is a free molecule, whose name gives the bond that breaks after a dash, or as atoms 1 and 2 of its SMILES, and one step's rate isn't a film's etch rate. The functionals' values are def2-TZVPD single points by PySCF 2.15.1, in SMD water unless another continuum is named, on B3LYP-D4's structures, which a learned potential proposed, and with B3LYP-D4's vibrations. Any CCSD(T) is Psi4 1.11's DLPNO, with MP2's correction to the basis limit and ωB97M-V's solvation. The separate reactants are the cluster alone, and the etchant with its waters, each at 1 mol/L but for water, which is pure. Every method's barrier is along the path whose top is the lowest found by ωB97M-V, though it may start from a minimum beside that path, and every method's highest free energy is on that same path, which needn't be the lowest by the other methods. These calculations missed their check against measurements. ωB97M-V's barriers are 13 kJ/mol (17%) off on average for molecules in water, and order 49 of 53 clearly different pairs rightly, but its differences are about as far off as the measured ones are large. Against films' etch rates it's 27 kJ/mol (30%) off for Si, Ge and their compounds, and 44 (54%) too low for metals' oxides. It orders only 24 of 35 clear pairs of films rightly, and wrongly makes nitride faster than silica in dilute HF, and Ge slower than Si in H₂O₂."], "members": [{"member": "Si(OH)₃–OSi(OH)₃", "ωB97M-V": 48.5, "PBE0-D3(BJ)": 44.0, "r²SCAN-D4": 32.7, "LC-ωPBE-D3(BJ)": 54.6, "CCSD(T)": 60.5, "ωB97M-V in C-PCM": 43.9}, {"member": "Si(OH)₂F–OSi(OH)₃", "ωB97M-V": 41.5, "PBE0-D3(BJ)": 40.8, "r²SCAN-D4": 29.4, "LC-ωPBE-D3(BJ)": 52.4, "CCSD(T)": 50.0, "ωB97M-V in C-PCM": 33.2}, {"member": "Si(OH)F₂–OSi(OH)₃", "ωB97M-V": 34.2, "PBE0-D3(BJ)": 38.9, "r²SCAN-D4": 24.2, "LC-ωPBE-D3(BJ)": 44.0, "ωB97M-V in C-PCM": 28.5}, {"member": "SiF₃–OSi(OH)₃", "ωB97M-V": 16.5, "PBE0-D3(BJ)": 17.1, "r²SCAN-D4": 6.7, "LC-ωPBE-D3(BJ)": 25.2, "CCSD(T)": 26.6, "ωB97M-V in C-PCM": 10.7}], "agreement": {"margin": 4.0, "all methods": {"on_each_member's_sign": {"agree": 4, "disagree": 0}, "on_each_pair's_order": {"agree": 4, "disagree": 0, "too_close_to_tell": 2}}, "PBE0-D3(BJ) against ωB97M-V": {"on_each_member's_sign": {"agree": 4, "disagree": 0}, "on_each_pair's_order": {"agree": 4, "disagree": 0, "too_close_to_tell": 2}, "mean_difference": 0.025, "mean_absolute_difference_as_percent_of_the_mean_size": 7.5, "mean_absolute_difference_in_changes_between_members_as_percent_of_their_mean_size": 28.0}, "r²SCAN-D4 against ωB97M-V": {"on_each_member's_sign": {"agree": 4, "disagree": 0}, "on_each_pair's_order": {"agree": 5, "disagree": 0, "too_close_to_tell": 1}, "mean_difference": -11.9, "mean_absolute_difference_as_percent_of_the_mean_size": 33.9, "mean_absolute_difference_in_changes_between_members_as_percent_of_their_mean_size": 19.5}, "LC-ωPBE-D3(BJ) against ωB97M-V": {"on_each_member's_sign": {"agree": 4, "disagree": 0}, "on_each_pair's_order": {"agree": 5, "disagree": 0, "too_close_to_tell": 1}, "mean_difference": 8.88, "mean_absolute_difference_as_percent_of_the_mean_size": 25.2, "mean_absolute_difference_in_changes_between_members_as_percent_of_their_mean_size": 15.0}, "ωB97M-V in C-PCM against ωB97M-V": {"on_each_member's_sign": {"agree": 4, "disagree": 0}, "on_each_pair's_order": {"agree": 6, "disagree": 0}, "mean_difference": -6.1, "mean_absolute_difference_as_percent_of_the_mean_size": 17.3, "mean_absolute_difference_in_changes_between_members_as_percent_of_their_mean_size": 10.8}, "CCSD(T) against ωB97M-V": {"on_each_member's_sign": {"agree": 3, "disagree": 0}, "on_each_pair's_order": {"agree": 3, "disagree": 0}, "mean_difference": 10.2, "mean_absolute_difference_as_percent_of_the_mean_size": 28.7, "mean_absolute_difference_in_changes_between_members_as_percent_of_their_mean_size": 10.9}}}]}